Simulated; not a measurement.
{"series": "Adsorption of MeOH on α-Al₂O₃(0001)", "what_changes": "how the surface is ended", "about": "These values are gathered from the members' own records, and the series may have further members that aren't given here. A pair of members is compared in the methods that have both. The methods disagree on it if two put it in opposite orders, each by more than any stated margin, and it's otherwise too close to tell if one is within that margin. Signs are counted likewise. A percentage is null where the mean size is within the margin. Agreement between methods doesn't show that they're right.", "quantities": [{"quantity": "adsorption energy, in eV", "methods_and_checks": ["Plane-wave PAW DFT, with one adsorbate in a periodic slab's cell. A learned potential proposed the poses, r²SCAN+rVV10 relaxed the best, and the other functionals took its lowest structure, which they relaxed again on metals and left as it was elsewhere, so another form may be lower in them. Each value is for the lowest structure found in which the adsorbate stays whole, counted from the clean slab and the free adsorbate, and is negative for binding. A member that reacted in every start, or in effect in its lowest structure, is missing. Reactions weren't searched for and no barrier was calculated, so a member with no remark on a lower product may be only metastable too. Members can also differ in their cell, as each one's coverage shows, and unlike surfaces in their slab's thickness and in how fully they're ended."], "members": [{"member": "bare α-Al₂O₃(0001)", "note": "0.7 per nm²; O bonded to the surface's Al at 1.90 Å", "r²SCAN+rVV10": -1.62, "rev-vdW-DF2": -1.46, "RPBE-D3": -1.37, "HSE06-D3": -1.6, "ωB97M-V": -1.61}, {"member": "chlorinated α-Al₂O₃(0001), with 5.1 terminal Cl and 5.1 bridging OH per nm²", "note": "0.7 per nm²; O bonded to the surface's Al at 2.12 Å, hydrogen-bonded, reaching below the outermost atoms; its class is unchecked against measurements", "r²SCAN+rVV10": -1.01, "rev-vdW-DF2": -0.91, "RPBE-D3": -0.76, "HSE06-D3": -0.93, "ωB97M-V": -1.0}, {"member": "fluorinated α-Al₂O₃(0001), with 15.3 bridging F per nm²", "note": "0.7 per nm²; no bond to the surface; its class is unchecked against measurements", "r²SCAN+rVV10": -0.25, "rev-vdW-DF2": -0.19, "RPBE-D3": -0.19, "HSE06-D3": -0.23, "ωB97M-V": -0.25}, {"member": "fluorinated α-Al₂O₃(0001), with 5.1 terminal F and 5.1 bridging F per nm²", "note": "0.7 per nm²; O bonded to the surface's Al at 1.87 Å, hydrogen-bonded, with 1 Al–F bond of the slab opened; its class is unchecked against measurements", "r²SCAN+rVV10": -1.62, "rev-vdW-DF2": -1.42, "RPBE-D3": -1.24, "HSE06-D3": -1.5, "ωB97M-V": -1.59}, {"member": "hydroxylated α-Al₂O₃(0001), with 15.3 bridging OH per nm²", "note": "0.7 per nm²; hydrogen-bonded; its class is unchecked against measurements", "r²SCAN+rVV10": -0.73, "rev-vdW-DF2": -0.68, "RPBE-D3": -0.67, "HSE06-D3": -0.71, "ωB97M-V": -0.68}, {"member": "hydroxylated α-Al₂O₃(0001), with 5.1 terminal OH and 5.1 bridging OH per nm²", "note": "0.7 per nm²; O bonded to the surface's Al at 1.97 Å, hydrogen-bonded, with 1 O–H bond of the slab opened; its class is unchecked against measurements", "r²SCAN+rVV10": -1.14, "rev-vdW-DF2": -0.98, "RPBE-D3": -0.87, "HSE06-D3": -0.99, "ωB97M-V": -1.07}], "agreement": {"margin": 0.05, "all methods": {"on_each_member's_sign": {"agree": 6, "disagree": 0}, "on_each_pair's_order": {"agree": 14, "disagree": 0, "too_close_to_tell": 1}}, "rev-vdW-DF2 against r²SCAN+rVV10": {"on_each_member's_sign": {"agree": 6, "disagree": 0}, "on_each_pair's_order": {"agree": 14, "disagree": 0, "too_close_to_tell": 1}, "mean_difference": 0.122, "mean_absolute_difference_as_percent_of_the_mean_size": 11.5, "mean_absolute_difference_in_changes_between_members_as_percent_of_their_mean_size": 11.5}, "RPBE-D3 against r²SCAN+rVV10": {"on_each_member's_sign": {"agree": 6, "disagree": 0}, "on_each_pair's_order": {"agree": 14, "disagree": 0, "too_close_to_tell": 1}, "mean_difference": 0.212, "mean_absolute_difference_as_percent_of_the_mean_size": 19.9, "mean_absolute_difference_in_changes_between_members_as_percent_of_their_mean_size": 23.1}, "HSE06-D3 against r²SCAN+rVV10": {"on_each_member's_sign": {"agree": 6, "disagree": 0}, "on_each_pair's_order": {"agree": 14, "disagree": 0, "too_close_to_tell": 1}, "mean_difference": 0.0683, "mean_absolute_difference_as_percent_of_the_mean_size": 6.4, "mean_absolute_difference_in_changes_between_members_as_percent_of_their_mean_size": 10.5}, "ωB97M-V against r²SCAN+rVV10": {"on_each_member's_sign": {"agree": 6, "disagree": 0}, "on_each_pair's_order": {"agree": 14, "disagree": 0, "too_close_to_tell": 1}, "mean_difference": 0.0283, "mean_absolute_difference_as_percent_of_the_mean_size": 2.7, "mean_absolute_difference_in_changes_between_members_as_percent_of_their_mean_size": 5.1}}}]}